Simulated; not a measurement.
{"series": "Pd in conducting borides, oxides and phosphides, between the sites", "what_changes": "the host", "about": "These values are gathered from the members' own records, and the series may have further members that aren't given here. A pair of members is compared in the methods that have both. The methods disagree on it if two put it in opposite orders, each by more than any stated margin, and it's otherwise too close to tell if one is within that margin. Signs are counted likewise. A percentage is null where the mean size is within the margin. Agreement between methods doesn't show that they're right.", "quantities": [{"quantity": "the solution energy from the guest's element, in eV", "methods_and_checks": [{"for": ["ZrB₂", "NbB₂", "MoP", "HfB₂", "TaB₂", "IrO₂"], "about": "Calculated in the DFT code at 0 K, at r²SCAN's structures, which began from a learned potential's search. The other methods are single points. These solution energies haven't been checked against measurements."}, {"for": ["RuO₂"], "about": "The other methods are single points. These solution energies haven't been checked against measurements."}], "members": [{"member": "ZrB₂", "note": "In its lowest form the guest has taken a host atom's site, and pushed that atom out. Its own record lists a doubt.", "r²SCAN": 7.55, "PBEsol": 7.7, "RPBE": 7.43, "optB86b-vdW": 7.54}, {"member": "NbB₂", "note": "In its lowest form the guest has taken a host atom's site, and pushed that atom out. Its own record lists a doubt.", "r²SCAN": 6.79, "PBEsol": 6.9, "RPBE": 6.67, "optB86b-vdW": 6.72}, {"member": "MoP", "r²SCAN": 5.12, "PBEsol": 5.04, "RPBE": 4.93, "optB86b-vdW": 5.0}, {"member": "RuO₂"}, {"member": "HfB₂", "note": "In its lowest form the guest has taken a host atom's site, and pushed that atom out. Its own record lists a doubt.", "r²SCAN": 8.48, "PBEsol": 8.51, "RPBE": 8.08, "optB86b-vdW": 8.31}, {"member": "TaB₂", "note": "In its lowest form the guest has taken a host atom's site, and pushed that atom out. Its own record lists a doubt.", "r²SCAN": 6.64, "PBEsol": 6.7, "RPBE": 6.35, "optB86b-vdW": 6.49}, {"member": "IrO₂", "r²SCAN": 5.26, "PBEsol": 5.37, "RPBE": 5.26, "optB86b-vdW": 5.22}]}, {"quantity": "the migration barrier as an interstitial, along the easiest direction, in eV", "methods_and_checks": [{"for": ["ZrB₂", "NbB₂", "MoP", "HfB₂", "TaB₂", "IrO₂"], "about": "Calculated in the DFT code at 0 K, at r²SCAN's structures, which began from a learned potential's search. The other methods are single points. Interstitials' barriers in compounds haven't been checked against measurements."}, {"for": ["RuO₂"], "about": "The other methods are single points. Interstitials' barriers in compounds haven't been checked against measurements."}], "members": [{"member": "ZrB₂", "note": "In its lowest form the guest has taken a host atom's site, and pushed that atom out. Its own record lists a doubt.", "r²SCAN": 3.37, "PBEsol": 3.21, "RPBE": 3.3, "optB86b-vdW": 3.28}, {"member": "NbB₂", "note": "In its lowest form the guest has taken a host atom's site, and pushed that atom out. Its own record lists a doubt.", "r²SCAN": 3.69, "PBEsol": 3.66, "RPBE": 3.6, "optB86b-vdW": 3.57}, {"member": "MoP", "r²SCAN": 1.91, "PBEsol": 1.81, "RPBE": 1.77, "optB86b-vdW": 1.83}, {"member": "RuO₂"}, {"member": "HfB₂", "note": "In its lowest form the guest has taken a host atom's site, and pushed that atom out. Its own record lists a doubt.", "r²SCAN": 3.36, "PBEsol": 3.23, "RPBE": 3.39, "optB86b-vdW": 3.29}, {"member": "TaB₂", "note": "In its lowest form the guest has taken a host atom's site, and pushed that atom out. Its own record lists a doubt.", "r²SCAN": 4.31, "PBEsol": 4.22, "RPBE": 4.19, "optB86b-vdW": 4.13}, {"member": "IrO₂", "r²SCAN": 0.18, "PBEsol": 0.13, "RPBE": 0.16, "optB86b-vdW": 0.12}]}]}